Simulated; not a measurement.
{"property": "nucleation of a metal on a surface: a small cluster, flat against heaped", "metal": "Ti", "atoms": 4, "substrate": "bare GaN(10-10)", "series": ["Ti clusters on bare GaN(10-10), by the number of atoms", "Clusters of 4 atoms on bare GaN(10-10), by the metal", "Clusters of 4 Ti atoms, by the substrate"], "slab": "The slab was cut from the bulk crystal, with 4 bilayers and a bare, relaxed back. The lowest 2 are held. Its cell has 96 atoms.", "method": "Plane-wave PAW DFT, with a dipole correction, a 2×2 k-mesh and 0.03 eV of Gaussian smearing, from which the energies are extrapolated to none. r²SCAN+rVV10 (cutoff 510 eV) chose the structures. PBEsol (510 eV) and rev-vdW-DF2 (510 eV) relaxed those again wherever they give a value, with no wider search. All are on r²SCAN+rVV10's lattice. HSE06+D3(BJ) (510 eV) gives single points on r²SCAN+rVV10's structures. In the DFT code each final energy had a search for lower electronic states with collinear spins, which doesn't try every magnetic order. There is no spin–orbit, zero-point or thermal term, and no vibrations were calculated. The free atom is in each method's lowest state, which needn't be the real atom's.", "search": "The learned potentials PET-MAD-S v1.6.0 and PET-OMat-S v1.0.0 (with D3) and a third one relaxed 450 random, grown and altered starts, and any that split or came within 4.3 Å of its periodic image was dropped. r²SCAN+rVV10 at 450 eV on a 1×1 k-mesh shifted off Γ began to relax 23 of their low structures, and went on with 11, of which 7 had the full settings. A potential also chose some of the relaxations' steps, but every structure here ends on DFT's own forces (at most 0.06 eV/Å, or 0.08 in the other relaxed methods).", "definitions": "A cluster is heaped if an atom sits on top of others, or stands over 1.2 Å above one and clearly further from the slab, so an upright one counts. Any other is called flat, and can be tilted, puckered or even three-dimensional. Either may be a saddle. One under which a bond of the slab has parted counts apart, as reacted. Reactions, alloying and defects weren't searched for. But for their difference, the energies are of the lower of flat and heaped, and a positive binding is a gain.", "known_errors": "This method missed our own marks against measurements. In r²SCAN+rVV10, dimers' binding on metals had a median error of 47% (0.09 eV; always guessing the measured median gives 34%), too strong in 6 of 14, with the right sign in 10 of 11 changes over 0.1 eV. Lone atoms' binding, nearly all on metals, had a median error of 26% (0.53 eV; always guessing the measured median gives 15%), too strong in 21 of 26, with the right sign in 48 of 62 changes over 0.1 eV. Whether the flat cluster of six is the lower gave the observed wetting in 50 of 59 pairs, and wrongly said 'wets' in 9 and 'does not wet' in 0, while guessing that metals alone are wetted gets 50. No nitride, silica or passivated face was among these. A search of twice the effort from another seed, on 25 random pairs of this sort, ended over 0.1 eV lower for 8 of 129 structures and as much higher for 1 (by at most 1.2 eV, or 11% of that one's binding against free atoms). It found 6 forms that the first hadn't, and missed 3. With a denser mesh (and a metal one layer thicker) or a wider sheet, the binding per atom of 12 clusters of four against free atoms moved by at most 0.09 eV (2%). Heaped less flat moved by at most 0.11 eV (10% of its mean size), but for one case whose new search missed the lowest heap, by 2.0 eV.", "doubts": ["Some of these results are doubtful; see the notes after them."], "note": "Its flat form's atoms differ in height by 1.1 Å, so that form isn't a level layer.", "energies_eV": {"heaped less flat, for the whole cluster (positive if flat is lower)": {"r²SCAN+rVV10": 2.63, "PBEsol": 2.08, "rev-vdW-DF2": 2.13, "HSE06+D3(BJ)": 2.94}, "binding per atom, against lone adatoms": {"r²SCAN+rVV10": 0.0, "PBEsol": 0.15, "rev-vdW-DF2": 0.0, "HSE06+D3(BJ)": 0.06}, "binding of the last atom, against a lone adatom": {"r²SCAN+rVV10": -0.31, "PBEsol": 0.13, "rev-vdW-DF2": -0.19}, "energy per atom over the bulk metal": {"r²SCAN+rVV10": 0.49, "PBEsol": 0.71, "rev-vdW-DF2": 0.53}, "binding per atom, against free atoms": {"r²SCAN+rVV10": 4.39, "PBEsol": 5.11, "rev-vdW-DF2": 4.86, "HSE06+D3(BJ)": 4.21}, "binding against two clusters, of 2 and 2 atoms": {"r²SCAN+rVV10": -0.67, "HSE06+D3(BJ)": -0.86}}, "agreement_on_the_sign": {"heaped less flat, for the whole cluster (positive if flat is lower)": "all 4 methods agree", "binding per atom, against lone adatoms": "too close to tell, as a value is within 0.04 eV of zero"}, "reacted_over_the_lowest_intact_in_r²SCAN+rVV10_eV": -3.68, "structures_in_r²SCAN+rVV10": {"surface_cell_ang": [[10.85, 0.0], [-4.94, 9.09]], "flat": {"shape": "three-dimensional", "raised_atoms": 0, "distances_between_neighbours_ang": [2.63, 2.87, 2.92, 3.35], "each_atom's_nearest_in_the_slab_ang": ["Ga 2.70, Ga 2.71", "N 1.83", "N 1.83", "N 1.88, N 1.89"], "heights_over_the_clean_slab's_highest_atom_but_H_ang": [2.38, 1.63, 1.63, 1.3], "largest_move_of_a_slab_atom_but_H_ang": 0.67, "bader_charge_e": 3.46, "atoms'_Hirshfeld_moments_muB": [1.6, 0.5, -0.1, -0.1], "moment_of_the_cell_muB": 2.0, "highest_filled_and_lowest_empty_level_on_the_mesh_from_the_vacuum_eV": [-3.37, -2.79], "binding_within_the_cluster_lifted_off_and_frozen_eV": 4.11, "binding_of_that_frozen_cluster_to_the_slab_eV": 13.44, "distance_to_its_periodic_image_ang": 4.9, "atoms_from_its_middle_ang": ["Ti 0.19 -0.40 0.64", "Ti -2.11 1.16 -0.10", "Ti 0.21 2.42 -0.11", "Ti 1.71 -3.18 -0.43"], "nearest_slab_atoms_ang": ["N 0.56 2.32 -1.90", "N -2.27 0.79 -1.89", "N 0.34 -3.68 -1.63", "N 2.88 -2.31 -1.63", "Ga 1.28 -2.38 -2.80", "Ga -1.26 -0.96 -1.56", "Ga 1.46 0.52 -1.57", "Ga 1.30 -5.68 -1.46", "Ga 4.04 -4.20 -1.46", "Ga -1.17 2.13 -2.76", "Ga 1.72 3.69 -2.64", "Ga -4.04 0.55 -2.63", "N 2.86 -5.29 -2.67", "N 0.37 -0.71 -2.69"]}, "heaped": {"shape": "three-dimensional", "raised_atoms": 1, "distances_between_neighbours_ang": [2.51, 2.54, 2.58, 2.61, 2.84, 3.07], "each_atom's_nearest_in_the_slab_ang": ["Ga 2.62", "N 3.62", "N 2.06, N 2.10", "N 2.02, N 2.20"], "heights_over_the_clean_slab's_highest_atom_but_H_ang": [2.45, 3.63, 1.46, 1.47], "largest_move_of_a_slab_atom_but_H_ang": 0.57, "bader_charge_e": 2.39, "atoms'_Hirshfeld_moments_muB": [1.3, 1.4, 0.8, -0.1], "moment_of_the_cell_muB": 4.0, "highest_filled_and_lowest_empty_level_on_the_mesh_from_the_vacuum_eV": [-3.46, -2.96], "binding_within_the_cluster_lifted_off_and_frozen_eV": 6.47, "binding_of_that_frozen_cluster_to_the_slab_eV": 8.46, "distance_to_its_periodic_image_ang": 8.1, "atoms_from_its_middle_ang": ["Ti 0.25 -1.65 0.20", "Ti -0.12 0.57 1.38", "Ti -1.37 -0.01 -0.80", "Ti 1.25 1.09 -0.78"], "nearest_slab_atoms_ang": ["N -0.15 0.92 -2.22", "N -2.81 -0.54 -2.18", "N 2.53 2.30 -2.09", "Ga 0.94 -1.04 -2.25", "Ga -1.82 0.68 -3.29", "Ga -1.84 -2.35 -1.99", "Ga 0.97 2.20 -3.22", "Ga 3.58 0.61 -2.19", "N 2.56 -0.67 -3.24"]}, "reacted": {"shape": "three-dimensional", "distances_between_neighbours_ang": [2.79, 2.8, 2.82, 2.92, 2.97, 3.0], "each_atom's_nearest_in_the_slab_ang": ["N 1.92, N 1.96, N 2.04", "N 2.01, N 2.04", "N 1.92, N 1.95, N 2.04", "Ga 2.50, Ga 2.51"], "heights_over_the_clean_slab's_highest_atom_but_H_ang": [0.12, 1.36, 0.11, 2.5], "slab_bonds_parted": {"Ga–Ga": 8, "Ga–N": 6}, "largest_move_of_a_slab_atom_but_H_ang": 3.14, "bader_charge_e": 4.72, "atoms'_Hirshfeld_moments_muB": [0.0, 1.3, 0.0, 0.0], "moment_of_the_cell_muB": 2.0, "highest_filled_and_lowest_empty_level_on_the_mesh_from_the_vacuum_eV": [-3.81, -3.24], "distance_to_its_periodic_image_ang": 7.9, "atoms_from_its_middle_ang": ["Ti -1.07 -1.14 -0.90", "Ti -0.81 1.58 0.33", "Ti 1.51 0.23 -0.91", "Ti 0.37 -0.67 1.48"], "nearest_slab_atoms_ang": ["N 0.60 1.91 -1.06", "N -1.96 0.56 -1.01", "N 0.52 -1.03 -2.04", "N 3.31 0.45 -1.85", "N -2.22 -2.54 -1.84", "Ga 0.16 -3.05 0.71", "Ga 2.46 -1.82 0.72", "Ga -1.05 1.88 -2.19", "Ga 1.51 -2.79 -1.94", "Ga -3.78 0.29 -1.80", "Ga -0.87 4.65 -0.66", "Ga 1.78 3.32 -1.81", "N -1.95 3.54 -2.01", "N 3.17 -2.58 -0.94", "N 0.39 -4.06 -0.96", "Ga 0.23 -0.47 -3.85", "Ga 4.30 -1.26 -1.81", "Ga 3.00 1.04 -3.74", "Ga -1.34 -4.30 -1.82", "Ga -2.55 -1.97 -3.74", "Ga 4.37 1.90 -1.24", "Ga -4.03 -2.66 -1.24"]}}, "states_in_HSE06+D3(BJ)": {"flat": {"moment_of_the_cell_muB": 2.0, "highest_filled_and_lowest_empty_level_on_the_mesh_from_the_vacuum_eV": [-3.47, -2.46]}, "heaped": {"moment_of_the_cell_muB": 2.0, "highest_filled_and_lowest_empty_level_on_the_mesh_from_the_vacuum_eV": [-3.53, -2.54]}, "clean slab": {"band_edges_from_the_vacuum_on_a_2x2_mesh_through_Gamma_eV": [-6.27, -3.46]}, "D3's_part_of_heaped_less_flat_which_can_jump_with_coordination_eV": 0.26}, "lone_adatom": {"binding_against_the_free_atom_eV": {"r²SCAN+rVV10": 4.39, "PBEsol": 4.96, "rev-vdW-DF2": 4.86, "HSE06+D3(BJ)": 4.15}, "in_r²SCAN+rVV10": {"each_atom's_nearest_in_the_slab_ang": ["N 1.87, N 2.01"], "heights_over_the_clean_slab's_highest_atom_but_H_ang": [1.3], "largest_move_of_a_slab_atom_but_H_ang": 0.61, "bader_charge_e": 1.32, "atoms'_Hirshfeld_moments_muB": [1.1], "moment_of_the_cell_muB": 2.0, "highest_filled_and_lowest_empty_level_on_the_mesh_from_the_vacuum_eV": [-4.19, -3.47]}}, "free_atom's_unpaired_electrons": {"r²SCAN+rVV10": 4.0, "PBEsol": 4.0, "rev-vdW-DF2": 3.5, "HSE06+D3(BJ)": 2.0}, "bulk_metal_cohesive_energy_eV": {"r²SCAN+rVV10": 4.88, "PBEsol": 5.82, "rev-vdW-DF2": 5.38}, "clean_slab_in_r²SCAN+rVV10": {"band_edges_from_the_vacuum_on_a_2x2_mesh_through_Gamma_eV": [-5.87, -3.91]}, "other_runs": "Those of the lone adatom, the clean slab and the other references are in this pair's record of two atoms, and each smaller cluster's in its own.", "notes_on_the_results": {"doubts": ["The lone adatom is only metastable. A separate search found one that stretches or opens a bond of the surface, and is more strongly bound by 1.34 eV in PBEsol (21% of its binding) and 1.65 eV in r²SCAN+rVV10 (27% of its binding).", "With 2, 3 and 4 Ti a reacted structure lies lower in r²SCAN+rVV10, so the intact ones that the energies use are only metastable.", "The program questioned the state or energy of the flat cluster in r²SCAN+rVV10 (reoriented_spins)."]}, "run_times": ["relaxations with a learned potential, and not DFT, 5 runs (100 atoms): 1 to 9 s each on one shared H100.", "search for a cluster's structures on the learned potential PET-MAD-S v1.6.0 (100 atoms): 770 s on 8 vCPUs (AMD EPYC).", "search for a cluster's structures on the learned potential PET-OMat-S v1.0.0 (100 atoms): 691 s on 8 vCPUs (AMD EPYC).", "r²SCAN+rVV10 points of a first look at a cluster, in the DFT code, 9 runs (100 atoms): 176 to 965 s each on 8 vCPUs (AMD EPYC 9755, Intel Xeon).", "r²SCAN+rVV10 points of a first look at a cluster (first steps chosen on PET-MAD-S v1.6.0, corrected to them), in the DFT code, 5 runs (100 atoms): 158 to 384 s each on 8 vCPUs (AMD EPYC 9755).", "r²SCAN+rVV10 points of a first look at a cluster (first steps chosen on PET-OMat-S v1.0.0, corrected to them), in the DFT code, 9 runs (100 atoms): 196 to 341 s each on 8 vCPUs (AMD EPYC 9755, Intel Xeon).", "r²SCAN+rVV10 points that relax a cluster (first steps chosen on PET-OMat-S v1.0.0, corrected to them), in the DFT code, 6 runs (100 atoms): 25 to 165 s each on one H100.", "r²SCAN+rVV10 points that relax a cluster, in the DFT code, 4 runs (100 atoms): 14 to 58 s each on one H100.", "r²SCAN+rVV10 points that relax a cluster (first steps chosen on PET-MAD-S v1.6.0, corrected to them), in the DFT code (100 atoms): 38 s on one H100.", "r²SCAN+rVV10 points that relax a cluster, with the search for lower states (first steps chosen on PET-OMat-S v1.0.0, corrected to them), in the DFT code, 4 runs (100 atoms): 49 to 127 s each on one H100.", "r²SCAN+rVV10 points that relax a cluster, with the search for lower states, in the DFT code, 3 runs (100 atoms): 38 to 141 s each on one H100.", "r²SCAN+rVV10 points that relax a cluster, with the search for lower states (first steps chosen on PET-MAD-S v1.6.0, corrected to them), in the DFT code (100 atoms): 55 s on one H100.", "PBEsol points that relax a cluster, with the search for lower states (first steps chosen on PET-OMat-S v1.0.0, corrected to them), in the DFT code (100 atoms): 30 s on one H100.", "rev-vdW-DF2 points that relax a cluster, with the search for lower states (first steps chosen on PET-OMat-S v1.0.0, corrected to them), in the DFT code (100 atoms): 34 s on one H100.", "HSE06+D3(BJ) single point of a cluster on its slab, with the search for lower states, in the DFT code, 2 runs (100 atoms): 162 to 237 s each on one H100.", "r²SCAN+rVV10 single points of a cluster lifted off its slab, with the search for lower states, in the DFT code, 2 runs (4 atoms): 24 to 41 s each on one H100.", "PBEsol points that relax a cluster, with the search for lower states, in the DFT code (100 atoms): 54 s on one H100.", "rev-vdW-DF2 points that relax a cluster, with the search for lower states, in the DFT code (100 atoms): 45 s on one H100."]}